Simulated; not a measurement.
{"formula": "YRhAl", "space_group": "Pnma", "property": "plasma frequency and Fermi velocity", "method": {"name": "r²SCAN", "program": "The DFT code and BoltzTraP2 26.3.1", "known_error": "In our tests on 28 metals, its plasma frequencies missed the measured ones by 13% in the median and were mostly too high, most of all in the magnets Fe and FeSn, at 1.7 and 2.6 times the measured."}, "notes": ["BoltzTraP2 interpolated the bands from 234 irreducible k-points. The sums over the Fermi surface are at 300 K, without spin–orbit coupling. The plasma frequency is Drude's, unscreened. All electrons are taken to have one mean free path λ, which isn't calculated. Correlations that make electrons heavier are left out."], "values": {"plasma_frequency_eV": 2.85, "rms_fermi_velocity_1e5_m_per_s": 3.6, "resistivity_times_mean_free_path_1e-16_ohm_m2": 23.2, "lowest_plasma_frequency_eV": 1.89, "highest_plasma_frequency_eV": 3.69, "resistivity_times_mean_free_path_along_best_axis_1e-16_ohm_m2": 13.7, "resistivity_times_mean_free_path_along_worst_axis_1e-16_ohm_m2": 50.4}, "structure": {"cell": {"a": 6.935, "b": 4.203, "c": 15.687}, "sites": [["Y", "4c", 0.0298, 0.25, 0.2189], ["Y", "4c", 0.157, 0.25, 0.4394], ["Rh", "4c", 0.23, 0.25, 0.0693], ["Rh", "4c", 0.263, 0.25, 0.8154], ["Al", "4c", 0.0044, 0.25, 0.938], ["Al", "4c", 0.1412, 0.25, 0.6481]], "relaxed_in": "r²SCAN", "starting_structure": "a guess, made by putting other elements into another crystal's structure, and relaxing or resizing it with learned potentials"}, "ground_state": {"method": "r²SCAN", "program": "dft", "energy_above_hull_meV_per_atom": 17, "magnetic_order": "none"}, "notes_on_the_results": {"notes": ["The plasma frequency is 3.69 eV along b, 2.67 along a and 1.89 along c, with a root mean square of 2.85. On their own k-mesh, these sums have 0.45 states per eV and atom at the Fermi level.", "The resistivity times λ is 13.7 × 10⁻¹⁶ Ω m² along b, 27.4 along a and 50.4 along c, with a harmonic mean of 23.2.", "The remaining notes are on the crystal's structure and ground state.", "The crystal lies 17 meV per atom above another structure of this formula, one built by analogy with a form of HoRhAl, in space group Pnma too but with its atoms arranged differently."]}, "run_times": {"this_property": ["r²SCAN single point with band energies, 5 runs (24 atoms, 112 k-points): from 26 s (bands at 42 k-points) to 1.7 min (bands at 320 k-points) on 16 vCPUs (Intel Xeon), summing to 5.7 min.", "BoltzTraP2, band interpolation and Boltzmann transport, 3 runs (24 atoms, 15 bands): from 3 s (42 irreducible k-points) to 3 s (234 irreducible k-points) on 4 vCPUs (Intel Xeon), summing to 9 s.", "Together these used 91 vCPU-minutes."]}}